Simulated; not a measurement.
{"series": "Core-level shifts of the host's atoms around a guest on a site of Sn in litharge-type SnO", "what_changes": "the guest and the charge, and with them at times the shape or the kind of site", "about": "These values are gathered from the members' own records, and the series may have further members that aren't given here. A pair of members is compared in the methods that have both. The methods disagree on it if two put it in opposite orders, each by more than any stated margin, and it's otherwise too close to tell if one is within that margin. Signs are counted likewise. A percentage is null where the mean size is within the margin. Agreement between methods doesn't show that they're right.", "quantities": [{"quantity": "the O 1s shift of any O that is bonded to H, or else of the defect's own O, or else of the one whose bonds it changes most, or if our count of bonds finds none, of the one within 5.5 Å that has the largest initial-state shift, against its own site in the perfect crystal (or, if it's on none, the mean of the sites), in eV", "methods_and_checks": ["Each is a ΔSCF shift in VASP, with a whole core hole, on r²SCAN's structure in a cell of 120 sites, and is positive for a higher binding energy. A small v is a vacancy. This method missed its lab check: r²SCAN's shifts of hosts' atoms were a mean 56% off those measured for the same bonds at surfaces, at interfaces and in films, mostly too large at charged defects and too small at neutral ones, and its shifts of guests were 89% off. That of Si–H in silicon had the wrong sign, and no metal's line was checked."], "members": [{"member": "In_Sn(-1)", "note": "The O is on or near a site of its own, 2.4 Å from the nearest part of the defect, and has 3 Sn at 2.17 to 2.19 Å and 1 In at 2.39 Å.", "r²SCAN": -0.39, "HSE06": -0.39, "PBEsol": -0.37}, {"member": "K_Sn(-1)", "note": "The O is on or near a site of its own, 2.6 Å from the nearest part of the defect, and has 3 Sn at 2.13 to 2.15 Å and 1 K at 2.61 Å.", "r²SCAN": -0.54, "HSE06": -0.55, "PBEsol": -0.52}, {"member": "Na_Sn(-1)", "note": "The O is on or near a site of its own, 2.3 Å from the nearest part of the defect, and has 3 Sn at 2.13 to 2.16 Å and 1 Na at 2.30 Å.", "r²SCAN": -0.5, "HSE06": -0.5, "PBEsol": -0.48}, {"member": "Y_Sn(+1)", "note": "The O is on or near a site of its own, 2.2 Å from the nearest part of the defect, and has 1 Y at 2.21 Å and 3 Sn at 2.21 to 2.26 Å.", "r²SCAN": 0.21, "HSE06": 0.21, "PBEsol": 0.21}], "agreement": {"margin": 0.1, "all methods": {"on_each_member's_sign": {"agree": 4, "disagree": 0}, "on_each_pair's_order": {"agree": 5, "disagree": 0, "too_close_to_tell": 1}}, "HSE06 against r²SCAN": {"on_each_member's_sign": {"agree": 4, "disagree": 0}, "on_each_pair's_order": {"agree": 5, "disagree": 0, "too_close_to_tell": 1}, "mean_difference": -0.0025, "mean_absolute_difference_as_percent_of_the_mean_size": 0.6, "mean_absolute_difference_in_changes_between_members_as_percent_of_their_mean_size": 1.3}, "PBEsol against r²SCAN": {"on_each_member's_sign": {"agree": 4, "disagree": 0}, "on_each_pair's_order": {"agree": 5, "disagree": 0, "too_close_to_tell": 1}, "mean_difference": 0.015, "mean_absolute_difference_as_percent_of_the_mean_size": 3.7, "mean_absolute_difference_in_changes_between_members_as_percent_of_their_mean_size": 2.5}}}, {"quantity": "the Sn 3d shift of the defect's own Sn, or else of the one whose bonds it changes most, or if our count of bonds finds none, of the one within 5.5 Å that has the largest initial-state shift, against its own site in the perfect crystal (or, if it's on none, the mean of the sites), in eV", "methods_and_checks": ["Each is a ΔSCF shift in VASP, with a whole core hole, on r²SCAN's structure in a cell of 120 sites, and is positive for a higher binding energy. A small v is a vacancy. This method missed its lab check: r²SCAN's shifts of hosts' atoms were a mean 56% off those measured for the same bonds at surfaces, at interfaces and in films, mostly too large at charged defects and too small at neutral ones, and its shifts of guests were 89% off. That of Si–H in silicon had the wrong sign, and no metal's line was checked."], "members": [{"member": "In_Sn(-1)", "note": "The Sn is on or near a site of its own, 3.6 Å from the nearest part of the defect, and has 4 O at 2.18 to 2.26 Å. It was chosen for its initial-state shift.", "r²SCAN": -0.26, "HSE06": -0.26, "PBEsol": -0.25}, {"member": "K_Sn(-1)", "note": "The Sn is on or near a site of its own, 3.7 Å from the nearest part of the defect, and has 4 O at 2.15 to 2.30 Å. It was chosen for its initial-state shift.", "r²SCAN": -0.39, "HSE06": -0.39, "PBEsol": -0.36}, {"member": "Na_Sn(-1)", "note": "The Sn is on or near a site of its own, 3.4 Å from the nearest part of the defect, and has 4 O at 2.16 to 2.28 Å. It was chosen for its initial-state shift.", "r²SCAN": -0.37, "HSE06": -0.37, "PBEsol": -0.34}, {"member": "Y_Sn(+1)", "note": "The Sn is on or near a site of its own, 3.8 Å from the nearest part of the defect, and has 4 O at 2.18 to 2.22 Å. It was chosen for its initial-state shift.", "r²SCAN": 0.32, "HSE06": 0.32, "PBEsol": 0.3}], "agreement": {"margin": 0.1, "all methods": {"on_each_member's_sign": {"agree": 4, "disagree": 0}, "on_each_pair's_order": {"agree": 4, "disagree": 0, "too_close_to_tell": 2}}, "HSE06 against r²SCAN": {"on_each_member's_sign": {"agree": 4, "disagree": 0}, "on_each_pair's_order": {"agree": 5, "disagree": 0, "too_close_to_tell": 1}, "mean_difference": 0.0, "mean_absolute_difference_as_percent_of_the_mean_size": 0.0, "mean_absolute_difference_in_changes_between_members_as_percent_of_their_mean_size": 0.0}, "PBEsol against r²SCAN": {"on_each_member's_sign": {"agree": 4, "disagree": 0}, "on_each_pair's_order": {"agree": 4, "disagree": 0, "too_close_to_tell": 2}, "mean_difference": 0.0125, "mean_absolute_difference_as_percent_of_the_mean_size": 6.7, "mean_absolute_difference_in_changes_between_members_as_percent_of_their_mean_size": 7.6}}}]}